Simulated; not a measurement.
{"title": "Electromigration barriers: the Ti interstitial in Al2Ti", "crystal": {"formula": "Al2Ti", "structure": "space group Cmmm", "space group": "Cmmm (65)", "r²SCAN conventional cell's edges in Å, and its angles": [3.914, 12.075, 3.991, 90.0, 90.0, 90.0]}, "method": "Plane-wave PAW DFT in our DFT code, in a periodic cell of 144 sites, at the perfect crystal's lattice at 0 K, with no spin–orbit coupling or zero-point energy. The learned potential PET-MAD proposed the starting structures, and gives none of the values. Structures and vibrations are r²SCAN's, without spin, with 0.25 eV of Gaussian smearing and k-points about 0.22 Å⁻¹ apart. Energies are single points on an interpolated mesh that is three times as fine, extrapolated from 0.15 eV of smearing to none, each with a search for lower electronic and magnetic states at 0.40 Å⁻¹. PBEsol and RPBE take those structures, scaled to their own volumes of the crystal. The smooth cutoff's middle is 360 eV in r²SCAN and 360 eV in the others. Each energy is corrected to zero pressure, by r²SCAN's stress and bulk modulus. In our usual cell, of 96 sites, one of the defect's hops couldn't be followed, so the whole search was repeated in this wider one. The runs below include every cell's, and our tests of size began from the usual cells. The chemical potentials come from a bulk cell of 96 sites, with this defect's own free energy taken from the wider one. The vibrations of the saddle of hop 12 were run separately, in 19 minutes on an H100, and aren't among its listed runs.", "lab_check": "This method missed its lab check. The main method differed from the measured values of 12 energies of vacancies' formation and migration by 12% on average; 5 elements' activation energies of self-diffusion by 3% on average; 5 elements' diffusion coefficients at high temperatures by a factor of 6.9 on average (all too low); 7 tracers' activation energies in compounds by 27% on average (5 too high); and 4 tracers' diffusion coefficients in compounds by a factor of 110 on average (all too low). Those are in Al, Co, Cu, Mo, MoSi2, Ni2Si, Ni3Al, NiAl, TiAl and W, and we found no firm value for Ru, Rh or Ir. Only the compounds' tracers were outside our limits. Compounds were taken as exactly stoichiometric, though a slight excess of one element can move their energies by more than these misses.", "our_tests": "In r²SCAN, in five or six crystals of high symmetry, cells of over twice the size moved 24 single defects' formation energies by 2% on average (0.13 eV at most), and 10 vacancies' barriers by 2% (0.08 eV). One of those cells' 9 searches for an interstitial missed its lowest form, by 0.2 eV. Denser k-points moved such energies by under 1% on average, and prefactors by up to threefold. A second search, on another potential, repeated 20 of 20 defects' barriers, and VASP's single points differed on 13 by under 1% on average (0.04 eV at most). A search can still miss a lower form or route. ", "about": "As this defect travels it carries 1 Ti atom with it. A migration barrier is the highest saddle of the lowest route found on which the defect advances without end, over the lowest form that has the same atoms, which needn't lie on that route. How much it carries depends on its number too, so the activation energy adds its formation energy, with atoms taken from or given to the bulk. That is an effective energy at 300 °C, with the chemical potentials that the bulk's single defects set at the exact composition. Rates are from classical harmonic transition-state theory, with the forms in equilibrium with each other, and are poor for barriers under about 0.15 eV. All methods use r²SCAN's vibrations of all the free atoms, in which any mode under 1.0 THz counts as that, but for a saddle's unstable one. Diffusion is that of a walk on the listed hops. A hop with no prefactor of its own takes that of r²SCAN's limiting one, and a form with no vibrations of its own takes the entropy of r²SCAN's lowest. The walk's count of parallel paths can be threefold off. The temperatures stand for a working chip, an accelerated test and the hottest step in making its wiring, at zero pressure. The current's force isn't calculated here. Lengths are in Å, volumes in Å³, charges in e and moments in μB. Bader charges are rough, and are left out where the program found their basins unstable.", "search": {"about": "The potential tried the extra atom's hops, alone and in exchange with a neighbour. The defect could have at most two further misplaced atoms or empty sites, within about 5 Å. It sought no saddle over 7 eV. r²SCAN screened the likely hops by single points, and refined the lowest routes by climbing-image elastic bands.", "on the potential": {"forms": 21, "elastic bands": 1184}, "in r²SCAN": {"single points": 46, "relaxations": 14, "elastic bands": 20}}, "effective formation energy of its lowest form, eV": {"r²SCAN": 4.23, "PBEsol": 4.17, "RPBE": 3.83, "spread": "0.40 eV, or 10% of their mean size"}, "supercell": [[-7.8275, 0.0, 11.9742], [-7.8275, 0.0, -11.9742], [7.8275, -12.0748, 0.0]], "perfect crystal, in r²SCAN": {"Al": {"mean Bader charge": -0.43, "mean Bader volume": 17.3}, "Ti": {"mean Bader charge": 0.85, "mean Bader volume": 12.5}}, "forms, with energies over each method's lowest": [{"form": 1, "energy, eV": {"r²SCAN": 0.0, "PBEsol": 0.0, "RPBE": 0.0}, "in r²SCAN": {"parts": [{"part": "Ti interstitial", "neighbours": {"Al": "6 at 2.43 to 2.45"}}], "structure": {"elements, in order": "Al96Ti49", "positions": [[-9.7841, 0.0, -3.9921], [-11.6775, 0.0, -2.0431], [-9.7987, -2.0919, -1.9808], [-1.971, -9.9827, -1.9807], [-9.7267, 0.0002, -0.0781], [-11.2635, 0.0, 1.9955], [-9.738, -2.1453, 1.9953], [-1.9108, -9.9293, 1.9954], [-9.727, -0.0001, 4.0694], [-3.8507, -0.0002, -5.9402], [-9.7987, -2.092, 5.9719], [-1.9712, -9.9829, 5.9719], [-7.8327, -6.021, -0.0097], [-9.7843, -6.0375, 1.9957], [-7.8697, -8.0478, 1.9955], [-7.8115, -3.9619, 1.9954], [-5.87, -0.0001, -7.5367], [-7.89, 0.0, -5.9406], [-5.8701, -2.1314, -5.9506], [1.9573, -9.9434, -5.9508], [-5.8704, -0.0001, -4.0181], [-7.8079, 0.0, -2.0064], [-5.8706, -2.087, -2.0063], [1.9568, -9.988, -2.0062], [-5.8712, 0.0, 0.0116], [-7.8462, -0.0001, 1.9955], [-5.8711, -2.0734, 1.9955], [1.9564, -10.0016, 1.9957], [-5.8713, -0.0001, 3.9796], [-7.808, -0.0001, 5.9974], [-5.8708, -2.087, 5.9974], [1.9567, -9.9878, 5.9974], [-5.8706, 0.0, 8.0093], [-7.8909, 0.0, 9.9316], [-5.8703, -2.1319, 9.942], [-5.8703, -9.9431, -2.0325], [-3.9084, -6.0542, -7.9732], [-5.8705, -6.0538, -5.975], [-3.9114, -8.1205, -5.9838], [-3.9085, -3.9546, -5.9899], [-3.9083, -6.0375, -3.9914], [-5.8705, -6.0212, -2.0078], [-3.9085, -8.1202, -1.993], [-3.9114, -3.9544, -1.9992], [-3.9083, -6.0205, -0.0098], [-5.8705, -6.0161, 1.9956], [-3.8714, -8.0469, 1.9954], [-3.9296, -3.9612, 1.9954], [-3.9084, -6.0205, 4.001], [-5.8705, -6.0211, 5.999], [-3.9086, -8.1202, 5.9843], [-3.9117, -3.9543, 5.9905], [-3.9086, -6.0373, 7.9829], [1.9569, -6.0535, -2.0075], [3.9157, -8.1204, -1.999], [-11.7361, -3.9546, -1.9928], [-9.7843, -0.0001, 7.983], [-3.9332, 0.0, -2.0057], [-1.9424, -2.0919, -1.98], [-1.9425, -9.9828, 9.9943], [-2.0142, 0.0001, -0.0772], [-3.8965, -0.0002, 1.9956], [-2.0028, -2.1448, 1.9955], [-2.003, -9.93, -9.9786], [-9.8415, -0.0003, -7.9056], [-3.9334, 0.0, 5.997], [-9.7699, -2.0921, -6.0028], [-1.9424, -9.983, -6.0029], [-7.8325, -6.021, 4.0009], [-1.9566, -6.0376, -5.9852], [-0.0047, -8.1204, -5.9902], [-7.8295, -3.9546, 5.9906], [-0.0049, -6.0373, -3.9914], [-1.9566, -6.0373, -1.9976], [-0.002, -8.1202, -1.9993], [-0.0048, -3.9545, -1.9928], [-0.005, -6.054, -0.0095], [-1.9567, -6.0372, 1.9957], [0.016, -8.1131, 1.9956], [-0.042, -4.0274, 1.9957], [-0.0053, -6.054, 4.001], [-1.9569, -6.0373, 5.9889], [-0.0023, -8.1203, 5.9906], [-7.8323, -3.9544, -5.9901], [-7.8327, -6.0374, -3.9914], [-9.7844, -6.0376, -1.9976], [-7.8324, -8.1204, -1.9927], [-7.8297, -3.9546, -1.9994], [-13.6975, 0.0, -0.4487], [-8.3033, 0.0, -9.9783], [-5.8703, -2.454, -9.9777], [-5.8703, -9.6205, 1.996], [3.9188, -6.0541, -0.0096], [1.9569, -6.0589, 1.9956], [3.8977, -8.1137, 1.9957], [-11.6989, -4.0274, 1.9956], [-9.7845, -4.1432, -3.9914], [-1.9566, -7.9317, -3.9913], [-9.7793, -4.1564, -0.0049], [-1.9516, -7.9184, -0.0048], [-9.7791, -4.1564, 3.9963], [-1.9519, -7.9185, 3.9961], [-7.7571, -10.2442, 0.0779], [-7.8013, -1.9009, -0.0183], [-5.8705, -4.2179, -7.9441], [-5.8702, -7.8575, 4.0297], [-5.8704, -4.1504, -3.9987], [1.9569, -7.9245, -3.9987], [-5.8707, -4.1402, -0.0063], [1.9569, -7.9349, -0.0061], [-5.8706, -4.1401, 3.9972], [1.9569, -7.9346, 3.9975], [-5.8704, -4.15, 7.9903], [-5.8705, -7.9246, -3.984], [3.8869, -10.1745, 4.009], [-11.8097, -1.8319, 3.9135], [-3.8998, -10.1749, -4.0205], [-3.8999, -1.8998, -3.9625], [-3.983, -10.2434, 0.0773], [-3.9405, -1.9006, -0.0178], [-3.9822, -10.243, 3.9139], [-3.9404, -1.9007, 4.009], [3.9275, -10.1751, -3.9626], [-11.7274, -1.8998, -4.0203], [-1.9566, -4.1432, -3.9914], [-1.957, -7.9316, 7.9828], [-1.9614, -4.1559, -0.0047], [-9.7894, -7.9189, -0.0047], [-1.9618, -4.1559, 3.9961], [-1.9616, -7.9189, -7.9781], [0.0695, -10.2438, -8.0605], [-7.8017, -1.901, 4.0091], [-0.0134, -10.1751, -3.9634], [-7.8413, -1.8999, 7.9543], [0.026, -10.1739, -0.018], [0.0703, -1.8306, 0.0779], [0.026, -10.174, 4.0092], [-7.7576, -1.8316, -8.0606], [-0.0138, -10.1749, 7.9543], [-7.841, -1.8998, -3.9633], [1.9568, -4.2171, -0.0381], [-5.8702, -7.8572, -0.0385], [3.8869, -10.1743, -0.0175], [-11.8101, -1.8309, 0.0773], [1.9579, 0.0003, 1.9942]]}}}, {"form": 2, "energy, eV": {"r²SCAN": 0.33, "PBEsol": 0.35, "RPBE": 0.35}, "in r²SCAN": {"parts": [{"part": "Ti on Al's site", "site's multiplicity and symmetry": "2, mmm", "moment": 0.57}, {"part": "Al interstitial", "neighbours": {"Al": "1 at 2.32, 2 at 2.45, 2 at 2.49, 1 at 2.81", "Ti": "4 at 2.83"}}], "dumbbell": "Al and Al share Al's site, 2.32 Å apart along about ⟨001⟩.", "the parts' distances from each other, from an antisite's lattice site": [5.16], "other atoms far off any site, with that distance": [["Al", 1.15]]}}, {"form": 3, "energy, eV": {"r²SCAN": 0.5, "PBEsol": 0.56, "RPBE": 0.56}, "in r²SCAN": {"parts": [{"part": "Ti on Al's site", "site's multiplicity and symmetry": "2, mmm", "moment": 0.95}, {"part": "Al interstitial", "neighbours": {"Al": "1 at 2.32, 2 at 2.46, 2 at 2.48, 1 at 2.77", "Ti": "4 at 2.85"}}], "dumbbell": "Al and Al share Al's site, 2.32 Å apart along about ⟨100⟩.", "the parts' distances from each other, from an antisite's lattice site": [5.08], "other atoms far off any site, with that distance": [["Al", 1.15]]}}, {"form": 4, "energy, eV": {"r²SCAN": 0.55, "PBEsol": 0.57, "RPBE": 0.56}, "in r²SCAN": {"parts": [{"part": "Ti on Al's site", "site's multiplicity and symmetry": "2, mmm", "moment": 0.77}, {"part": "Al interstitial", "neighbours": {"Al": "1 at 2.34, 1 at 2.44, 1 at 2.46, 2 at 2.48, 1 at 2.81", "Ti": "2 at 2.81, 2 at 2.82"}}], "dumbbell": "Al and Al share Al's site, 2.34 Å apart along about ⟨001⟩.", "the parts' distances from each other, from an antisite's lattice site": [4.1], "other atoms far off any site, with that distance": [["Al", 1.17]]}}, {"form": 5, "energy, eV": {"r²SCAN": 0.82, "PBEsol": 0.84, "RPBE": 0.82}, "in r²SCAN": {"parts": [{"part": "Ti on Al's site", "site's multiplicity and symmetry": "2, mmm", "moment": 0.98}, {"part": "Al interstitial", "neighbours": {"Al": "1 at 2.35, 2 at 2.46, 2 at 2.48, 1 at 2.75", "Ti": "2 at 2.85, 2 at 2.86"}}], "dumbbell": "Al and Al share Al's site, 2.35 Å apart along about ⟨100⟩.", "the parts' distances from each other, from an antisite's lattice site": [4.82], "other atoms far off any site, with that distance": [["Al", 1.15]]}}, {"form": 6, "energy, eV": {"r²SCAN": 0.85, "PBEsol": 0.87, "RPBE": 0.85}, "in r²SCAN": {"parts": [{"part": "Ti on Al's site", "site's multiplicity and symmetry": "2, mmm", "moment": 0.99}, {"part": "Al interstitial", "neighbours": {"Al": "1 at 2.35, 1 at 2.46, 1 at 2.47, 2 at 2.48, 1 at 2.76", "Ti": "4 at 2.86"}}], "dumbbell": "Al and Al share Al's site, 2.35 Å apart along about ⟨100⟩.", "the parts' distances from each other, from an antisite's lattice site": [4.16], "other atoms far off any site, with that distance": [["Al", 1.17]]}}, {"form": 7, "energy, eV": {"r²SCAN": 0.89, "PBEsol": 0.85, "RPBE": 0.83}, "in r²SCAN": {"parts": [{"part": "Ti on Al's site", "site's multiplicity and symmetry": "4, m2m"}, {"part": "Al interstitial", "neighbours": {"Al": "1 at 2.35, 2 at 2.45, 2 at 2.48, 1 at 2.70", "Ti": "2 at 2.88, 2 at 2.90"}}], "dumbbell": "Al and Al share Al's site, 2.35 Å apart along about ⟨100⟩.", "the parts' distances from each other, from an antisite's lattice site": [5.03], "other atoms far off any site, with that distance": [["Al", 1.07]]}}, {"form": 8, "energy, eV": {"r²SCAN": 1.01, "PBEsol": 0.93, "RPBE": 0.92}, "in r²SCAN": {"parts": [{"part": "Ti on Al's site", "site's multiplicity and symmetry": "4, m2m"}, {"part": "Al interstitial", "neighbours": {"Al": "1 at 2.27, 4 at 2.42", "Ti": "1 at 2.61, 4 at 2.94"}}], "the parts' distances from each other, from an antisite's lattice site": [2.69], "other atoms far off any site, with that distance": [["Al", 0.79]]}}, {"form": 9, "energy, eV": {"r²SCAN": 1.09, "PBEsol": 0.75, "RPBE": 1.15}, "in r²SCAN": {"parts": [{"part": "Ti interstitial", "neighbours": {"Ti": "1 at 1.88, 1 at 2.44", "Al": "1 at 2.44, 1 at 2.50, 2 at 2.79"}}], "dumbbell": "Ti and Ti share Ti's site, 1.88 Å apart.", "other atoms far off any site, with that distance": [["Ti", 0.89]]}}, {"form": 10, "energy, eV": {"r²SCAN": 1.67, "PBEsol": 1.33, "RPBE": 1.46}, "in r²SCAN": {"parts": [{"part": "Ti on Al's site", "site's multiplicity and symmetry": "2, mmm"}, {"part": "Al interstitial", "neighbours": {"Ti": "1 at 2.31, 2 at 2.35, 1 at 2.40", "Al": "1 at 2.32, 1 at 2.37"}}], "the parts' distances from each other, from an antisite's lattice site": [2.22]}}, {"form": 11, "energy, eV": {"r²SCAN": 1.99, "PBEsol": 1.63, "RPBE": 1.98}, "in r²SCAN": {"parts": [{"part": "Ti interstitial", "neighbours": {"Ti": "1 at 1.86", "Al": "1 at 2.44, 1 at 2.47, 1 at 2.55, 1 at 2.58, 1 at 2.70"}}], "dumbbell": "Ti and Ti share Ti's site, 1.86 Å apart.", "other atoms far off any site, with that distance": [["Ti", 0.93]]}}], "hops, with energies likewise": [{"hop": 1, "from form": 2, "to form": 4, "moves": ["Al goes 1.83 Å along about ⟨201⟩, from Al's site to off the sites", "Al goes 1.81 Å along about ⟨201⟩, from off the sites to Al's site", "Al goes 1.09 Å along about ⟨001⟩, from Al's site to off the sites", "Al goes 1.08 Å along about ⟨001⟩, from off the sites to Al's site"], "saddle, eV": {"r²SCAN": 0.8, "PBEsol": 0.8, "RPBE": 0.79}}, {"hop": 2, "from form": 5, "to form": 6, "moves": ["Al goes 1.54 Å along about ⟨100⟩", "Al goes 1.15 Å along about ⟨100⟩, from Al's site to off the sites", "Al goes 1.13 Å along about ⟨100⟩, from off the sites to Al's site"], "saddle, eV": {"r²SCAN": 0.92, "PBEsol": 0.95, "RPBE": 0.92}}, {"hop": 3, "from form": 3, "to form": 5, "moves": ["Al goes 1.93 Å along about ⟨10-2⟩, from Al's site to off the sites", "Al goes 1.91 Å along about ⟨102⟩, from off the sites to Al's site", "Al goes 1.17 Å along about ⟨100⟩, from off the sites to Al's site", "Al goes 1.16 Å along about ⟨100⟩, from Al's site to off the sites"], "saddle, eV": {"r²SCAN": 0.99, "PBEsol": 1.0, "RPBE": 1.0}}, {"hop": 4, "from form": 7, "to form": 8, "moves": ["Al goes 2.3 Å along about ⟨100⟩, from off the sites to Al's site", "Al goes 1.98 Å, from Al's site to off the sites", "Al goes 1.08 Å along about ⟨100⟩, from off the sites to Al's site"], "saddle, eV": {"r²SCAN": 1.16, "PBEsol": 1.09, "RPBE": 1.08}}, {"hop": 5, "from form": 1, "to form": 5, "moves": ["Al goes 2.17 Å along about ⟨101⟩, from Al's site to Al's site", "Al goes 2.03 Å along about ⟨102⟩, from Al's site to off the sites", "Ti goes 1.87 Å along about ⟨100⟩, from off the sites to Al's site", "Al goes 1.13 Å along about ⟨100⟩, from Al's site to off the sites"], "saddle, eV": {"r²SCAN": 1.25, "PBEsol": 1.18, "RPBE": 1.19}, "r²SCAN Vineyard prefactor from form 1, THz": 21.0, "note": "To within 0.15 Å, its saddle is also that of hop 6, and they share its rate in the diffusion."}, {"hop": 6, "from form": 1, "to form": 3, "moves": ["Al goes 2.28 Å along about ⟨100⟩, from Al's site to off the sites", "Ti goes 2.03 Å along about ⟨100⟩, from off the sites to Al's site", "Al goes 1.19 Å along about ⟨100⟩, from Al's site to off the sites"], "saddle, eV": {"r²SCAN": 1.25, "PBEsol": 1.18, "RPBE": 1.19}, "r²SCAN Vineyard prefactor from form 1, THz": 21.0, "note": "To within 0.15 Å, its saddle is also that of hop 5, and they share its rate in the diffusion."}, {"hop": 7, "from form": 2, "to form": 1, "moves": ["Al goes 2.39 Å along about ⟨001⟩, from off the sites to Al's site", "Ti goes 2.1 Å along about ⟨001⟩, from Al's site to off the sites", "Al goes 1.19 Å along about ⟨001⟩, from off the sites to Al's site"], "saddle, eV": {"r²SCAN": 1.4, "PBEsol": 1.34, "RPBE": 1.34}, "r²SCAN Vineyard prefactor from form 1, THz": 48.0, "note": "To within 0.15 Å, its saddle is also that of hop 8, and they share its rate in the diffusion."}, {"hop": 8, "from form": 1, "to form": 4, "moves": ["Al goes 2.32 Å along about ⟨10-1⟩, from Al's site to Al's site", "Al goes 2.1 Å along about ⟨201⟩, from Al's site to off the sites", "Ti goes 2.0 Å along about ⟨001⟩, from off the sites to Al's site", "Al goes 1.24 Å along about ⟨001⟩, from Al's site to off the sites"], "saddle, eV": {"r²SCAN": 1.4, "PBEsol": 1.34, "RPBE": 1.34}, "r²SCAN Vineyard prefactor from form 1, THz": 48.0, "note": "To within 0.15 Å, its saddle is also that of hop 7, and they share its rate in the diffusion."}, {"hop": 9, "from form": 9, "to form": 9, "moves": ["Ti goes 1.28 Å along about ⟨210⟩"], "saddle, eV": {"r²SCAN": 1.68, "PBEsol": 1.2, "RPBE": 1.63}}, {"hop": 10, "from form": 11, "to form": 9, "moves": ["Ti goes 0.88 Å along about ⟨21-2⟩", "Ti goes 0.78 Å"], "saddle, eV": {"r²SCAN": 1.99, "PBEsol": 1.63, "RPBE": 1.98}, "note": "To within 0.15 Å, its saddle is also that of this hop in another orientation, and they share its rate in the diffusion."}, {"hop": 11, "from form": 11, "to form": 9, "moves": ["Ti goes 1.09 Å", "Ti goes 0.99 Å"], "saddle, eV": {"r²SCAN": 1.99, "PBEsol": 1.64, "RPBE": 1.99}, "note": "To within 0.15 Å, its saddle is also that of this hop in another orientation, and they share its rate in the diffusion."}, {"hop": 12, "from form": 10, "to form": 10, "moves": ["Al goes 2.48 Å, from Al's site to Al's site", "Al goes 2.48 Å, from Al's site to Al's site", "Al goes 1.89 Å along about ⟨001⟩, from off the sites to Al's site", "Al goes 1.89 Å along about ⟨001⟩, from Al's site to off the sites"], "saddle, eV": {"r²SCAN": 2.15, "PBEsol": 1.81, "RPBE": 1.89}, "r²SCAN Vineyard prefactor from form 1, THz": 120.0}, {"hop": 13, "from form": 10, "to form": 2, "moves": ["Al goes 1.99 Å along about ⟨021⟩, from Al's site to off the sites", "Al goes 1.74 Å along about ⟨001⟩, from off the sites to Al's site", "Al goes 1.09 Å along about ⟨001⟩, from Al's site to off the sites"], "saddle, eV": {"r²SCAN": 2.22, "PBEsol": 1.95, "RPBE": 1.97}}, {"hop": 14, "from form": 1, "to form": 10, "moves": ["Al goes 2.29 Å along about ⟨01-1⟩, from Al's site to off the sites", "Ti goes 2.01 Å along about ⟨001⟩, from off the sites to Al's site"], "saddle, eV": {"r²SCAN": 2.27, "PBEsol": 2.0, "RPBE": 2.09}}, {"hop": 15, "from form": 9, "to form": 10, "moves": ["Al goes 1.91 Å along about ⟨1-20⟩, from Al's site to off the sites", "Ti goes 1.9 Å, from off the sites to Al's site"], "saddle, eV": {"r²SCAN": 2.35, "PBEsol": 1.86, "RPBE": 2.16}, "r²SCAN Vineyard prefactor from form 1, THz": 150.0, "note": "To within 0.15 Å, its saddle is also that of this hop in another orientation, and they share its rate in the diffusion."}, {"hop": 16, "from form": 9, "to form": 8, "moves": ["Al goes 2.45 Å along about ⟨010⟩, from Al's site to off the sites", "Ti goes 2.25 Å, from off the sites to Al's site"], "saddle, eV": {"r²SCAN": 2.4, "PBEsol": 2.1, "RPBE": 2.29}, "note": "To within 0.15 Å, its saddle is also that of this hop in another orientation, and they share its rate in the diffusion."}], "directions": {"along a": {"the hops in one period of r²SCAN's route, each in some orientation and sense": [5, 2, 2, 5], "limiting hop": {"r²SCAN": 5, "PBEsol": 6, "RPBE": 6}, "migration barrier, eV": {"r²SCAN": 1.25, "PBEsol": 1.18, "RPBE": 1.19, "spread": "0.07 eV, or 6% of their mean size"}, "activation energy, with its formation, eV": {"r²SCAN": 5.49, "PBEsol": 5.36, "RPBE": 5.02, "spread": "0.47 eV, or 9% of their mean size"}, "r²SCAN migration volume": -0.9, "rates": {"r²SCAN unstable mode, i THz": 2.8, "r²SCAN Vineyard prefactor from form 1, in the fixed cell, THz": 21.0, "prefactor with thermal expansion, as used, THz": 16.0, "prefactor in a method with another limiting hop or lowest form, from r²SCAN's vibrations of those, with thermal expansion, as used, THz": {"PBEsol": 16.0, "RPBE": 16.0}, "log10 of the passages over one such saddle each way, per second, over the number of defects in the lowest form": {"100 °C": {"r²SCAN": -3.7, "PBEsol": -2.8, "RPBE": -2.8, "spread": 0.9}, "300 °C": {"r²SCAN": 2.2, "PBEsol": 2.8, "RPBE": 2.8, "spread": 0.6}, "400 °C": {"r²SCAN": 3.8, "PBEsol": 4.3, "RPBE": 4.3, "spread": 0.5}}}, "log10 of the defect's own diffusion coefficient at 300 °C, in cm²/s": {"r²SCAN": -12.6, "PBEsol": -12.0, "RPBE": -12.0}, "limiting saddle, in r²SCAN": {"moving atoms": [{"element": "Al", "off the straight line": 0.69, "neighbours": {"Al": "1 at 2.36, 2 at 2.45, 1 at 2.50, 1 at 2.57", "Ti": "1 at 2.52, 2 at 2.89"}}, {"element": "Al", "off the straight line": 0.29, "neighbours": {"Al": "1 at 2.36, 1 at 2.49, 1 at 2.51, 2 at 2.55", "Ti": "2 at 2.71, 2 at 2.77"}}, {"element": "Ti", "off the straight line": 0.05, "neighbours": {"Al": "2 at 2.53, 3 at 2.60, 1 at 3.07", "Ti": "2 at 2.76, 2 at 2.84"}}, {"element": "Al", "off the straight line": 0.07, "neighbours": {"Al": "1 at 2.49, 1 at 2.66, 3 at 2.74, 1 at 2.85, 2 at 3.08", "Ti": "2 at 2.72, 2 at 2.80"}}], "structure": {"elements, in order": "Al96Ti49", "positions": [[-9.7863, -0.0001, -3.9821], [-11.7176, -0.0001, -2.0235], [-9.7943, -2.0986, -1.9876], [-1.9669, -9.9763, -1.9875], [-9.8013, -0.0001, -0.1301], [-10.0181, 0.0, 2.4322], [-9.7959, -2.3898, 1.9339], [-1.9685, -9.685, 1.9339], [-9.7702, -0.0001, 4.7828], [-4.0679, -0.0001, -5.863], [-9.7991, -2.2031, 6.0708], [-1.9717, -9.8718, 6.0708], [-7.829, -6.0339, -0.0008], [-9.7914, -6.0494, 2.0005], [-7.8454, -8.0877, 2.0044], [-7.7937, -3.9926, 2.0041], [-5.9076, -0.0001, -7.7923], [-7.846, -0.0001, -5.9557], [-5.873, -2.1058, -5.9721], [1.9544, -9.9691, -5.9721], [-5.8979, -0.0001, -3.9302], [-7.8291, -0.0001, -1.9904], [-5.8755, -2.0899, -1.9777], [1.952, -9.985, -1.9777], [-5.8349, -0.0001, -0.0479], [-7.563, -0.0001, 1.9404], [-5.8577, -2.1061, 2.0063], [1.9697, -9.9688, 2.0063], [-5.8481, -0.0001, 4.0061], [-7.6408, -0.0001, 6.0702], [-5.872, -2.0972, 5.977], [1.9554, -9.9777, 5.977], [-5.8481, -0.0001, 8.0337], [-7.891, -0.0001, 9.9514], [-5.8716, -2.1153, 9.9633], [-5.8716, -9.9595, -2.0109], [-3.9163, -6.0647, -7.9675], [-5.875, -6.051, -5.9783], [-3.9111, -8.1267, -5.9815], [-3.933, -3.9686, -5.9818], [-3.92, -6.0404, -3.9861], [-5.8741, -6.0247, -1.995], [-3.9211, -8.108, -1.9927], [-3.9152, -3.9541, -1.9859], [-3.9198, -6.0073, -0.0009], [-5.8715, -6.012, 2.0078], [-3.9457, -8.0342, 2.0077], [-3.9037, -3.9417, 2.0043], [-3.9164, -6.0101, 4.0067], [-5.875, -6.0239, 5.9959], [-3.9331, -8.1063, 5.9923], [-3.9111, -3.9483, 5.9927], [-3.92, -6.0345, 7.988], [1.9534, -6.0502, -1.995], [3.9123, -8.1208, -1.9859], [-11.7485, -3.967, -1.9928], [-9.7885, -0.0001, 7.9385], [-3.8784, -0.0001, -1.9839], [-1.949, -2.0932, -1.9877], [-1.949, -9.9817, 9.9865], [-1.9347, -0.0001, 0.0296], [-3.9191, -0.0001, 1.9988], [-1.9368, -2.0737, 2.0], [-1.9368, -10.0012, -9.9742], [-9.7668, -0.0001, -7.9927], [-3.9129, -0.0001, 5.9888], [-9.7787, -2.0829, -5.9802], [-1.9512, -9.992, -5.9802], [-7.8329, -6.0303, 4.0061], [-1.9606, -6.0492, -5.9749], [-0.0094, -8.117, -5.9756], [-7.8195, -3.9568, 5.9862], [-0.0022, -6.0404, -3.9857], [-1.9601, -6.0266, -1.9942], [-0.0008, -8.1196, -1.9874], [-0.0061, -3.9637, -1.9917], [-0.0015, -6.041, -0.0007], [-1.964, -6.0255, 2.0005], [0.0338, -8.0823, 2.0042], [-0.0179, -3.9872, 2.0044], [-0.0054, -6.0446, 4.0061], [-1.9606, -6.0257, 5.9993], [0.0079, -8.1182, 5.9862], [-7.8368, -3.9579, -5.9756], [-7.8296, -6.0345, -3.9857], [-9.7876, -6.0483, -1.9942], [-7.8335, -8.1113, -1.9918], [-7.8283, -3.9553, -1.9875], [-13.7556, -0.0001, -0.2865], [-7.7271, -0.0001, -9.977], [-5.8891, -2.2839, -9.9522], [-5.8891, -9.7909, 2.022], [3.9077, -6.0677, -0.0009], [1.956, -6.0629, 2.0078], [3.9238, -8.1332, 2.0043], [-11.7731, -4.0407, 2.0077], [-9.7892, -4.1472, -3.9744], [-1.9618, -7.9277, -3.9744], [-9.7993, -4.1979, -0.0217], [-1.9719, -7.877, -0.0217], [-9.7976, -4.1819, 4.0097], [-1.9702, -7.893, 4.0097], [-7.8144, -10.1728, 0.0001], [-7.8273, -1.8978, 0.0066], [-5.8769, -4.1939, -7.9541], [-5.8769, -7.881, 4.0201], [-5.8746, -4.148, -3.989], [1.9529, -7.9269, -3.989], [-5.8731, -4.1399, 0.005], [1.9543, -7.935, 0.005], [-5.8744, -4.1365, 4.0009], [1.9531, -7.9384, 4.0009], [-5.8733, -4.1493, 7.9882], [-5.8733, -7.9256, -3.986], [3.936, -10.186, 3.998], [-11.6874, -1.8076, 3.9447], [-3.9049, -10.1797, -4.002], [-3.9299, -1.9072, -3.9358], [-3.9552, -10.1723, 0.0317], [-3.8921, -1.89, 0.0002], [-3.86, -10.2673, 3.9448], [-3.8914, -1.8889, 3.998], [3.8976, -10.1677, -3.9358], [-11.7323, -1.8952, -4.002], [-1.9619, -4.1649, -3.9803], [-1.9619, -7.91, 7.9939], [-1.9475, -4.1422, 0.0045], [-9.775, -7.9327, 0.0045], [-1.9487, -4.1421, 4.0], [-1.9487, -7.9328, -7.9742], [-0.0035, -10.1707, -7.971], [-7.9301, -1.8176, 3.9651], [-0.0111, -10.1797, -3.9718], [-7.8172, -1.907, 8.003], [0.0001, -10.1772, 0.0066], [0.0131, -1.9021, 0.0002], [-0.1027, -10.2574, 3.965], [-7.831, -1.9042, -7.971], [0.0103, -10.1679, 8.003], [-7.8386, -1.8952, -3.9718], [1.9529, -4.1935, -0.01], [-5.8746, -7.8814, -0.01], [3.9354, -10.185, 0.0002], [-11.7827, -1.9028, 0.0316], [3.168, 0.0, 1.908]]}}}, "along b": {"the hops in one period of r²SCAN's route, each in some orientation and sense": [15, 12, 15, 9], "limiting hop": {"r²SCAN": 15, "PBEsol": 15, "RPBE": 15}, "migration barrier, eV": {"r²SCAN": 2.35, "PBEsol": 1.86, "RPBE": 2.16, "spread": "0.49 eV, or 23% of their mean size"}, "form 1 isn't on this route, whose barrier from its own lowest form is, in eV": {"r²SCAN": 1.26, "PBEsol": 1.11, "RPBE": 1.01}, "activation energy, with its formation, eV": {"r²SCAN": 6.59, "PBEsol": 6.03, "RPBE": 5.99, "spread": "0.59 eV, or 10% of their mean size"}, "r²SCAN migration volume": 0.9, "rates": {"r²SCAN unstable mode, i THz": 2.2, "r²SCAN Vineyard prefactor from form 1, in the fixed cell, THz": 150.0, "prefactor with thermal expansion, as used, THz": 190.0, "log10 of the passages over one such saddle each way, per second, over the number of defects in the lowest form": {"100 °C": {"r²SCAN": -17.5, "PBEsol": -10.8, "RPBE": -14.9, "spread": 6.7}, "300 °C": {"r²SCAN": -6.4, "PBEsol": -2.1, "RPBE": -4.7, "spread": 4.3}, "400 °C": {"r²SCAN": -3.3, "PBEsol": 0.4, "RPBE": -1.9, "spread": 3.7}}}, "log10 of the defect's own diffusion coefficient at 300 °C, in cm²/s": {"r²SCAN": -20.9, "PBEsol": -16.6, "RPBE": -19.2}, "limiting saddle, in r²SCAN": {"moving atoms": [{"element": "Al", "off the straight line": 0.08, "neighbours": {"Ti": "1 at 2.36, 1 at 2.38, 1 at 2.45, 1 at 2.81", "Al": "2 at 2.43, 2 at 2.86"}, "Bader charge": -1.38, "Bader volume": 20.0}, {"element": "Ti", "off the straight line": 0.47, "neighbours": {"Ti": "1 at 2.09, 1 at 2.60", "Al": "1 at 2.36, 2 at 2.51, 2 at 2.74"}, "Bader charge": -0.14, "Bader volume": 14.8}], "structure": {"elements, in order": "Al96Ti49", "positions": [[-9.8085, -0.0065, -3.9905], [-11.7833, -0.0041, -2.0098], [-2.0136, -9.9932, -2.0472], [-9.8876, 0.0006, -0.0021], [-11.7833, -0.0041, 2.0056], [-9.8601, -2.0853, 2.0534], [-2.0137, -9.9931, 2.0431], [-9.8086, -0.0065, 3.9864], [-3.9169, 0.0043, -5.989], [-9.7879, -2.0856, 5.9801], [-1.9645, -9.9884, 5.9901], [-7.8163, -6.0011, -0.0021], [-9.7828, -6.0332, 2.0118], [-7.8031, -8.1014, 2.0172], [-7.8496, -3.9784, 2.0418], [-5.8792, -0.003, -7.9722], [-7.8387, -0.0057, -5.9896], [-5.8773, -2.0903, -5.9856], [1.9545, -9.9883, -5.9741], [-5.8781, -0.0047, -3.9947], [-7.8103, 0.0212, -1.9749], [-5.8161, -2.2114, -2.195], [1.9378, -9.8696, -2.2224], [-5.7569, 1.2386, -0.0022], [-7.8105, 0.0213, 1.9708], [-5.8161, -2.2116, 2.191], [1.9378, -9.8697, 2.2181], [-5.8781, -0.0046, 3.9906], [-7.8387, -0.0057, 5.9854], [-5.8773, -2.0903, 5.9815], [1.9545, -9.9883, 5.9699], [-5.8792, -0.003, 7.968], [-7.8071, -0.0041, 9.9667], [-5.8802, -2.0947, 9.968], [-5.8769, -9.9817, -2.0103], [-3.9121, -6.0341, -7.982], [-5.8722, -6.0347, -5.9933], [-3.9166, -8.1188, -5.9944], [-3.9159, -3.9567, -5.9953], [-3.9099, -6.037, -4.0017], [-5.8675, -6.0223, -2.0023], [-3.9333, -8.1086, -2.0144], [-3.8734, -3.9847, -2.0289], [-3.9171, -6.022, -0.0021], [-5.8675, -6.0223, 1.9981], [-3.9333, -8.1085, 2.0102], [-3.8734, -3.9847, 2.0248], [-3.9098, -6.037, 3.9976], [-5.8722, -6.0347, 5.9891], [-3.9166, -8.1188, 5.9903], [-3.9159, -3.9566, 5.9912], [-3.9121, -6.0341, 7.9779], [1.9515, -6.06, -1.9929], [3.9555, -8.0958, -2.0377], [-11.763, -3.9745, -2.0079], [-9.7775, -0.0004, 7.9921], [-4.0244, 0.0163, -1.9234], [-1.9427, -2.0761, -2.0219], [-1.8838, -9.9885, 9.8994], [-1.9076, -0.025, -0.0021], [-4.0244, 0.0163, 1.9191], [-1.9427, -2.0761, 2.0177], [-1.8838, -9.9885, -9.9035], [-9.7776, -0.0003, -7.9963], [-3.9169, 0.0043, 5.9849], [-9.7879, -2.0856, -5.9842], [-1.9645, -9.9884, -5.9943], [-7.8281, -6.0343, 3.9998], [-1.9587, -6.0335, -5.9891], [-0.0023, -8.1165, -5.9876], [-7.8301, -3.9545, 5.9861], [-0.0091, -6.0351, -3.9951], [-1.9586, -6.0381, -2.0086], [-0.0467, -8.1119, -2.02], [0.0016, -3.9641, -2.0032], [-0.0025, -6.0661, -0.0021], [-1.9586, -6.0381, 2.0044], [-0.0467, -8.112, 2.0158], [0.0016, -3.9641, 1.9991], [-0.0091, -6.0351, 3.9909], [-1.9587, -6.0335, 5.9849], [-0.0023, -8.1165, 5.9834], [-7.8301, -3.9545, -5.9902], [-7.8281, -6.0343, -4.0039], [-9.7828, -6.0332, -2.0159], [-7.8031, -8.1014, -2.0214], [-7.8496, -3.9784, -2.0459], [-13.7095, 0.0, -0.0021], [-7.8071, -0.0041, -9.9708], [-5.8802, -2.0947, -9.9721], [-5.8769, -9.9817, 2.0062], [3.9066, -6.0762, -0.0021], [1.9515, -6.06, 1.9888], [3.9555, -8.0958, 2.0336], [-11.7631, -3.9745, 2.0038], [-9.86, -2.0852, -2.0575], [-9.801, -4.153, -4.0105], [-1.9758, -7.9179, -4.0167], [-9.8188, -4.1745, -0.002], [-1.9942, -7.9199, -0.0021], [-9.801, -4.153, 4.0064], [-1.9758, -7.9179, 4.0125], [-7.8239, -10.1752, -0.0021], [-6.2572, -1.0698, -0.002], [-5.8787, -4.1573, -7.9809], [-5.869, -7.9164, 4.006], [-5.8678, -4.1678, -4.0203], [1.9501, -7.893, -4.0204], [-5.8602, -4.094, -0.0022], [1.9564, -8.0244, -0.0021], [-5.8678, -4.1678, 4.0163], [1.9501, -7.8931, 4.0162], [-5.8786, -4.1573, 7.9767], [-5.869, -7.9164, -4.0101], [3.9371, -10.1987, 4.006], [-11.7691, -1.8931, 4.0107], [-3.9292, -10.1847, -4.0077], [-3.8752, -1.8881, -4.0379], [-3.9369, -10.1719, -0.0021], [-3.8122, -1.9479, -0.0021], [-3.9293, -10.1847, 4.0035], [-3.8752, -1.8881, 4.0338], [3.9372, -10.1987, -4.0102], [-11.7691, -1.8931, -4.0148], [-1.9438, -4.1533, -4.0119], [-1.9363, -7.9113, 7.9534], [-1.9448, -4.1549, -0.0021], [-9.7194, -7.9012, -0.0021], [-1.9438, -4.1533, 4.0077], [-1.9363, -7.9113, -7.9575], [0.0125, -10.1855, -7.9599], [-7.8586, -1.8932, 4.0129], [-0.0455, -10.1899, -4.0327], [-7.8306, -1.8939, 7.9714], [-0.2716, -10.1221, -0.002], [0.0056, -1.9021, -0.0021], [-0.0456, -10.1898, 4.0285], [-7.8306, -1.8939, -7.9755], [0.0125, -10.1855, 7.9557], [-7.8585, -1.8932, -4.017], [1.9547, -4.173, -0.0021], [-5.8764, -7.9053, -0.0021], [4.3007, -10.0101, -0.0021], [-11.7681, -1.9047, -0.0021], [-8.1241, -2.0106, -0.002]]}}}, "along c": {"the hops in one period of r²SCAN's route, each in some orientation and sense": [7, 7, 1, 1], "limiting hop": {"r²SCAN": 7, "PBEsol": 7, "RPBE": 7}, "migration barrier, eV": {"r²SCAN": 1.4, "PBEsol": 1.34, "RPBE": 1.34, "spread": "0.06 eV, or 5% of their mean size"}, "activation energy, with its formation, eV": {"r²SCAN": 5.63, "PBEsol": 5.51, "RPBE": 5.17, "spread": "0.46 eV, or 8% of their mean size"}, "r²SCAN migration volume": -1.0, "rates": {"r²SCAN unstable mode, i THz": 3.4, "r²SCAN Vineyard prefactor from form 1, in the fixed cell, THz": 48.0, "prefactor with thermal expansion, as used, THz": 36.0, "log10 of the passages over one such saddle each way, per second, over the number of defects in the lowest form": {"100 °C": {"r²SCAN": -5.3, "PBEsol": -4.6, "RPBE": -4.5, "spread": 0.8}, "300 °C": {"r²SCAN": 1.3, "PBEsol": 1.8, "RPBE": 1.8, "spread": 0.5}, "400 °C": {"r²SCAN": 3.1, "PBEsol": 3.5, "RPBE": 3.5, "spread": 0.4}}}, "log10 of the defect's own diffusion coefficient at 300 °C, in cm²/s": {"r²SCAN": -13.5, "PBEsol": -13.0, "RPBE": -13.0}, "limiting saddle, in r²SCAN": {"moving atoms": [{"element": "Al", "off the straight line": 0.33, "neighbours": {"Al": "1 at 2.39, 2 at 2.46, 2 at 2.54", "Ti": "1 at 2.50, 2 at 2.89"}}, {"element": "Ti", "off the straight line": 0.07, "neighbours": {"Al": "1 at 2.50, 1 at 2.53, 1 at 2.57, 2 at 2.60, 1 at 3.07", "Ti": "2 at 2.77, 2 at 2.82"}}, {"element": "Al", "off the straight line": 0.06, "neighbours": {"Al": "1 at 2.54, 1 at 2.65, 1 at 2.69, 2 at 2.76, 1 at 3.04, 2 at 3.23", "Ti": "2 at 2.71, 2 at 2.72"}}], "structure": {"elements, in order": "Al96Ti49", "positions": [[-12.4786, 0.0, -1.9611], [-10.1174, -0.0006, -2.3201], [-1.898, -9.674, -1.9741], [-9.7238, 0.0001, 0.1886], [-11.7244, 0.0, 1.9881], [-9.7799, -2.102, 1.9766], [-1.9525, -9.9728, 1.9766], [-9.7803, 0.0, 3.9646], [-3.9063, 0.0, -6.0009], [-9.786, -2.0843, 5.9712], [-1.9586, -9.9905, 5.9712], [-7.8166, -6.0494, 0.0101], [-9.7791, -6.0427, 2.0], [-7.825, -8.1219, 2.0064], [-7.8131, -3.9563, 1.9897], [-5.8228, -0.0001, -8.0475], [-7.5068, -0.0001, -6.0379], [-5.8304, -2.1177, -5.9923], [1.9972, -9.9571, -5.9926], [-5.8007, 0.0, -3.9821], [-7.6063, 0.0003, -1.9895], [-5.8398, -2.1041, -1.9999], [1.9878, -9.9705, -1.9998], [-5.8309, 0.0, 0.0365], [-7.7916, 0.0, 2.0056], [-5.866, -2.0877, 1.9984], [1.9615, -9.987, 1.9985], [-5.8948, 0.0, 3.9719], [-7.8679, 0.0, 5.9583], [-5.8862, -2.1066, 5.992], [1.9412, -9.9682, 5.9919], [-5.9922, -0.0001, 7.8614], [-7.7986, 0.0, 9.9897], [-5.9474, -2.2059, 9.9726], [-5.9475, -9.8689, -2.0014], [-3.9124, -6.03, -7.9891], [-5.8655, -6.0365, -5.9905], [-3.9419, -8.0914, -5.9824], [-3.8985, -3.9614, -5.9952], [-3.9107, -6.0294, -3.9968], [-5.8581, -6.0413, -1.9948], [-3.9329, -8.0812, -2.0013], [-3.8999, -3.9541, -1.9905], [-3.912, -6.0279, 0.0066], [-5.864, -6.0378, 1.9947], [-3.91, -8.1288, 1.9744], [-3.9103, -3.9549, 2.0061], [-3.9123, -6.0445, 3.985], [-5.8654, -6.0381, 5.9837], [-3.8985, -8.1133, 5.9789], [-3.9416, -3.9831, 5.992], [-3.9107, -6.0455, 7.9774], [1.9693, -6.0335, -1.9947], [3.9276, -8.1207, -1.9904], [-11.7605, -3.9938, -2.0013], [-9.7869, 0.0, 7.9881], [-3.9043, 0.0, -1.9849], [-1.9564, -2.0784, -1.9847], [-1.9564, -9.9963, 9.9895], [-1.9584, 0.0, 0.0094], [-3.888, 0.0, 2.0236], [-1.9576, -2.0913, 2.0308], [-1.9576, -9.9834, -9.9432], [-9.7806, 0.0, -7.8591], [-4.1364, -0.0001, 5.9528], [-9.7868, -2.2793, -6.033], [-1.9593, -9.7944, -6.0338], [-7.8181, -6.0303, 3.9859], [-1.9514, -6.0154, -5.9981], [0.0395, -8.0853, -5.9942], [-7.8348, -3.9572, 5.9791], [0.0074, -6.0277, -3.9999], [-1.9571, -6.0316, -1.9935], [0.0591, -8.0566, -1.9997], [-0.0297, -3.982, -1.9901], [0.0108, -6.0255, 0.01], [-1.9516, -6.032, 1.9999], [0.0143, -8.1184, 1.9898], [0.0025, -3.9528, 2.0063], [0.0093, -6.0442, 3.9859], [-1.9514, -6.0593, 5.9761], [-0.0073, -8.1176, 5.979], [-7.7883, -3.9891, -5.9939], [-7.82, -6.0471, -3.9999], [-9.7846, -6.0433, -1.9934], [-7.8571, -8.0927, -1.9901], [-7.7683, -4.0184, -1.9997], [-13.782, 0.0, 0.1816], [-7.8847, 0.0, -9.9299], [-5.8539, -2.095, -9.9845], [-5.8539, -9.9797, 1.9897], [3.9154, -6.0469, 0.0067], [1.9634, -6.0369, 1.9947], [3.9171, -8.1199, 2.0062], [-11.7375, -3.9459, 1.9744], [-9.7256, -2.4017, -1.9738], [-9.7754, -4.2028, -4.0154], [-1.9479, -7.8724, -4.0156], [-9.7734, -4.1978, 0.0248], [-1.9459, -7.8772, 0.0246], [-9.7825, -4.1432, 3.9704], [-1.955, -7.9315, 3.9704], [-7.8604, -10.1749, 0.0283], [-7.8028, -1.8975, -0.015], [-5.8538, -4.1494, -7.9991], [-5.8536, -7.9252, 3.9749], [-5.8524, -4.1551, -3.9898], [1.9751, -7.9197, -3.9898], [-5.8589, -4.1495, 0.0028], [1.9685, -7.9253, 0.0029], [-5.869, -4.1493, 3.9878], [1.9583, -7.9254, 3.9877], [-5.8798, -4.1618, 7.9809], [-5.8798, -7.913, -3.9933], [3.9008, -10.176, 3.9951], [-11.7191, -1.8963, 3.9869], [-3.8752, -10.269, -3.9351], [-3.8866, -1.8977, -3.9929], [-3.8908, -10.2413, -0.0978], [-3.8961, -1.8902, 0.0188], [-3.8917, -10.1785, 3.9868], [-3.9266, -1.8989, 3.995], [3.9409, -10.1771, -3.9929], [-11.702, -1.8056, -3.9351], [-1.9565, -4.1451, -3.9921], [-1.9565, -7.9297, 7.982], [-1.9558, -4.1439, 0.0155], [-9.7832, -7.9308, 0.0157], [-1.9562, -4.1787, 3.9968], [-1.9562, -7.8956, -7.9775], [0.0206, -10.1788, -7.9659], [-7.8336, -1.8974, 3.9839], [-0.002, -10.2032, -4.005], [-7.8723, -1.9094, 7.9713], [0.0248, -10.1772, -0.0148], [-0.033, -1.8999, 0.0283], [-0.0061, -10.1773, 3.9838], [-7.8068, -1.896, -7.966], [-0.0448, -10.1655, 7.9713], [-7.8305, -1.871, -4.0046], [1.9579, -4.1548, 0.0048], [-5.8695, -7.92, 0.0048], [3.9314, -10.1845, 0.0189], [-11.7181, -1.8334, -0.0979], [-9.7125, 0.0013, -4.7887]]}}}}, "in a cell of 96 sites, which isn't used": {"effective formation energy, eV": {"r²SCAN": 4.3, "PBEsol": 4.22, "RPBE": 3.89}, "migration barrier, eV": {"along b": {"r²SCAN": 2.29, "PBEsol": 1.88, "RPBE": 2.11}, "along c": {"r²SCAN": 2.13, "PBEsol": 1.88, "RPBE": 1.9}}}, "for reference, copper's vacancy, calculated alike": {"migration barrier, eV": {"r²SCAN": 0.81, "PBEsol": 0.82, "RPBE": 0.69}, "activation energy, with its formation, eV": {"r²SCAN": 1.96, "PBEsol": 2.07, "RPBE": 1.68}}, "doubts": ["Some of these results are doubtful; see the notes after them."], "notes_on_the_results": {"doubts": ["The potential's search left paths untried or unsettled that might be lower along b.", "From r²SCAN with 96 sites to r²SCAN with the 144 that are used, its barrier along c goes from 2.13 to 1.40 eV. That may come from the cell, or from a form or route that one search missed.", "The search found other magnetic states, lower by up to 0.09 eV in r²SCAN. Their energies are used, but their structures weren't relaxed again. r²SCAN tends to overstate metals' magnetism."]}, "run_times": ["r²SCAN relaxation of the crystal, and its stresses in each functional, in our DFT code (6 atoms): 134 s on 16 vCPUs (AMD EPYC).", "r²SCAN relaxation in our DFT code, 2 runs (96 to 97 atoms): 17 to 47 s each on 16 vCPUs (AMD EPYC).", "r²SCAN single point, with a search for lower electronic states, in our DFT code, 24 runs (96 to 145 atoms): 260 to 1,827 s each on 16 vCPUs (AMD EPYC, AMD EPYC 9755, Intel Xeon, Intel Xeon 6975P-C, Intel Xeon Platinum 8488C).", "PBEsol single point, with a search for lower electronic states, in our DFT code, 24 runs (96 to 145 atoms): 120 to 359 s each on 16 vCPUs (AMD EPYC, AMD EPYC 9755, AMD EPYC 9R45, Intel Xeon, Intel Xeon 6975P-C).", "RPBE single point, with a search for lower electronic states, in our DFT code, 24 runs (96 to 145 atoms): 123 to 1,373 s each on 16 vCPUs (AMD EPYC, AMD EPYC 9755, AMD EPYC 9R45, Intel Xeon, Intel Xeon 6975P-C, Intel Xeon Platinum 8488C).", "r²SCAN vibrations in our DFT code, 7 runs (96 to 144 atoms): 11 to 188 s each on one H200.", "search for forms and paths on a learned potential, 2 runs (97 to 145 atoms): 9,675 to 13,918 s each on 16 vCPUs (AMD EPYC).", "r²SCAN single points on proposed structures in our DFT code, 6 runs (97 atoms): 11 to 24 s each on one H200.", "r²SCAN relaxation in our DFT code, 11 runs (97 to 144 atoms): 7 to 11 s each on one H200.", "r²SCAN climbing-image elastic band in our DFT code, 11 runs (97 atoms): 16 to 29 s each on one H200.", "r²SCAN single point, with a search for lower electronic states, in our DFT code, 20 runs (97 to 144 atoms): 15 to 33 s each on one H200.", "PBEsol single point, with a search for lower electronic states, in our DFT code, 20 runs (97 to 144 atoms): 11 to 17 s each on one H200.", "RPBE single point, with a search for lower electronic states, in our DFT code, 20 runs (97 to 144 atoms): 12 to 15 s each on one H200.", "r²SCAN single points on proposed structures in our DFT code, 9 runs (145 atoms): 7 to 25 s each on one H100.", "r²SCAN relaxation in our DFT code, 14 runs (145 atoms): 9 to 18 s each on one H100.", "r²SCAN climbing-image elastic band in our DFT code, 20 runs (145 atoms): 20 to 54 s each on one H100.", "r²SCAN vibrations, for some of the atoms, in our DFT code, 12 runs (145 atoms): 67 to 121 s each on one H100.", "r²SCAN vibrations, for some of the atoms, in our DFT code, 27 runs (145 atoms): 2,087 to 9,959 s each on 16 vCPUs (AMD EPYC, AMD EPYC 9755, AMD EPYC 9R45, Intel Xeon, Intel Xeon 6975P-C, Intel Xeon Platinum 8488C).", "search for forms and paths on a learned potential (145 atoms): 8,083 s on 32 vCPUs (Intel Xeon).", "r²SCAN single point, with a search for lower electronic states, in our DFT code, 4 runs (145 atoms): 27 to 36 s each on one H100.", "PBEsol single point, with a search for lower electronic states, in our DFT code, 4 runs (145 atoms): 14 to 29 s each on one H100.", "RPBE single point, with a search for lower electronic states, in our DFT code, 4 runs (145 atoms): 15 to 32 s each on one H100."]}